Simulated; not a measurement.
{"reaction": "NbCl5 + HBr → NbBrCl4 + HCl", "what": "Protolysis in the gas: the Br of HBr takes the place of Cl on Nb, and that leaves with its H.", "about": "One reaction of two uncharged molecules in the gas. The first is a precursor for atomic layer or chemical vapour deposition, a fragment of one or the product of its earlier exchanges, and the other a co-reactant, etchant, by-product or radical that it may meet. Such reactions run where doses overlap, and are only analogues of those on a surface. The reaction was listed by rule, so the same pair may react faster in another way, and its molecules may never have been made. Each is taken as a monomer, though some, such as BH3 and many of Al's, dimerise. Formulas show which atoms are joined, and no multiple bonds.", "method": {"program": "PySCF 2.15.1, in Gaussian basis sets with density fitting. Elements beyond Kr have scalar-relativistic core potentials, and lighter ones no relativity.", "search": "The learned potential OrbMol-v2 searched each molecule's shapes, conformers and spins. It sought the path from random guesses with the bonds half made, and by drawing the free molecules together, and followed each saddle down on both sides. Isomers of one complex are taken to interconvert freely.", "structures": "The lowest few forms of each molecule and the lowest path's saddles were relaxed in ωB97X-D3(BJ), in def2-TZVP with def2-SVP on C and H. So were that path's intermediates, and the reactants' complex and the deepest one where the potential binds them by over 34 kJ/mol, in one whole spin. That functional also gave the harmonic vibrations (by finite differences), the dipoles, the Mayer bond orders and the Hirshfeld charges, whose free atoms are spherical, spin-restricted Hartree–Fock ones.", "energies": "Single points on those structures in def2-TZVPD, with no counterpoise correction. ωB97M-V is the main method, and each molecule has the spin that is lowest in it. Open shells are unrestricted, and so is a singlet saddle, pair's complex or molecule with a partly filled d shell, where ωB97X-D3(BJ) finds that lower. Those states were tested for stability only in that functional, from which the others start. The d⁰ molecules of Cr, Ru and Os were tested too, unless a doubt says otherwise, but are taken as open shells only where all four functionals prefer that by 8 kJ/mol or more, since exact exchange favours it. Other singlet molecules are restricted and untested. r²SCAN has no exact exchange, and usually puts barriers too low. Spin–orbit coupling is left out, but for the levels of free O, OH and halogen atoms, which are from separate first-order PBE0 runs in our DFT code.", "CCSD(T)": "On restricted Hartree–Fock orbitals with a frozen core, in def2-TZVPP, plus MP2's change on going to def2-QZVPP. It isn't extrapolated to a complete basis. Transition metals' outer s and p shells, and the d shells of Ga to Br and In to I, are correlated in these valence bases with no counterpoise correction, which overbinds their saddles and complexes (by up to 26 kJ/mol, or 39%, in a few tests in MP2).", "thermal_terms": "Ideal gases at 1 bar, of rigid rotors with unscaled harmonic vibrations, each in one conformer. The entropy of modes under about 100 cm⁻¹ is damped by Grimme's formula. All the methods share these terms.", "rates": "Transition-state theory from the free reactants over each saddle, with Eckart's tunnelling. That is in series with their meeting, as hard spheres 5 Å across, and with the products' parting, by detailed balance with such a meeting (or for a single product, with its falling apart at kT/h). They're forward rates, in the limit of high pressure, with any complex in a steady state. An error of 10 kJ/mol changes one eightfold at 300 °C. The shared entropies' error can be tenfold too, and isn't in the spread."}, "known_errors": ["Against measurements on small molecules, ωB97M-V missed three of our five marks. Its reaction enthalpies are off by 7 kJ/mol on average (8%) in 27 cases with no transition metal, which passed, and by 20 (24%) in 14 with one, which missed. Its 16 rates of abstraction are off threefold on average, which passed. Its 12 other rates are off twentyfold, and their changes between like cases by 106%, which missed. The worst are its only two of transition metals: Ti(NMe2)4 with NH3 is ten million times too slow, for no known reason, and Fe(CO)4 with H2, which changes spin, 20,000 times too fast. Its 20 activation energies are off by 7 kJ/mol (42%), which missed. In that order CCSD(T), which lacks that Ti case, is off by 6%, 16%, elevenfold, eightfold and 21%. Four more cases have no calculated rate. Nearly all the rates are of silanes and germanes, and none is of Mo, W, Ru, Rh or Ir, nor of an exchange between centres, a silylation, an addition to an oxo or a transfer of O.", "In 47 random cases with a rate, most of them small, a separate search from other random starts gave one over ten times higher in 1 (2%), by 300,000 times, and over ten times lower in 2.", "DFT refines only the potential's lowest saddle for a stage, unless that fails. "], "molecules": {"NbCl5": {"spin": "singlet", "reacting_bonds": ["Nb–Cl 2.30 Å, order 1.13"], "charges_e": ["Nb +0.74"], "dipole_D": 0.02, "symmetry_number": 6}, "HBr": {"spin": "singlet", "reacting_bonds": ["H–Br 1.42 Å, order 0.99"], "dipole_D": 0.95, "symmetry_number": 1}, "NbBrCl4": {"spin": "singlet", "reacting_bonds": ["Nb–Br 2.40 Å, order 1.17"], "charges_e": ["Nb +0.71"], "dipole_D": 0.22, "symmetry_number": 2}, "HCl": {"spin": "singlet", "reacting_bonds": ["H–Cl 1.28 Å, order 0.99"], "dipole_D": 1.26, "symmetry_number": 1}}, "reaction_enthalpy_at_298_K_kJ_mol": {"ωB97M-V": 0.7, "PW6B95-D3(BJ)": -2.3, "PBE0-D3(BJ)": -2.1, "r²SCAN-D4": 0.5, "CCSD(T)": -3.9, "range": "4.6 kJ/mol, of values near zero", "signs": "too near zero to tell"}, "of_which_zero_point_kJ_mol": 0.6, "reaction_entropy_at_298_K_J_mol_K": 7.6, "ωB97M-V_reaction_free_energy_at_1_bar_kJ_mol": {"100 °C": -2.0, "200 °C": -2.7, "300 °C": -3.3, "400 °C": -4.0}, "paths": [{"whole_spin": "singlet", "tries": 192, "path": "The lowest found. A lower one may exist.", "stages": [{"saddle_between": "the reactants' complex and the products' complex, by descents in DFT", "imaginary_mode_cm-1": "579i", "enthalpy_over_the_free_reactants_at_298_K_kJ_mol": {"ωB97M-V": 20.9, "PW6B95-D3(BJ)": 15.0, "PBE0-D3(BJ)": 7.9, "r²SCAN-D4": 7.2, "CCSD(T)": 16.8, "range": "13.7 kJ/mol, 101% of their mean size", "signs": "agree"}, "of_which_zero_point_kJ_mol": -2.7, "entropy_at_298_K_J_mol_K": -142.5, "parting": ["Nb–Cl 2.55 Å, order 0.66", "H–Br 1.66 Å, order 0.50"], "forming": ["Nb–Br 2.74 Å, order 0.61", "H–Cl 1.59 Å, order 0.40"], "charge_on_the_first_reactants_atoms_e": 0.01, "structure_Å": "Nb 0.00 0.00 0.00; Cl 0.38 2.48 -0.44; Cl -2.01 0.36 -1.04; Cl 2.21 0.01 0.61; Cl -0.10 -2.23 -0.23; Cl -0.78 0.38 2.07; Br 1.01 0.22 -2.54; H 0.82 1.66 -1.74"}]}], "rates": {"°C": [100, 200, 300, 400], "log10_rate_constant_cm3_per_molecule_and_s": {"ωB97M-V": [-16.7, -15.9, -15.4, -14.9], "PW6B95-D3(BJ)": [-15.9, -15.3, -14.8, -14.5], "PBE0-D3(BJ)": [-14.9, -14.5, -14.2, -13.9], "r²SCAN-D4": [-14.8, -14.4, -14.1, -13.9], "CCSD(T)": [-16.1, -15.5, -15.0, -14.6], "range": [1.9, 1.5, 1.3, 1.0]}, "ωB97M-V_log10_chance_per_collision": [-7.1, -6.4, -5.9, -5.5], "ωB97M-V_limited_at_300_°C_by": "a saddle", "ωB97M-V_tunnelling_factor_at_the_highest_saddle": [1.3, 1.2, 1.1, 1.1]}, "run_times": ["search over shapes, conformers and spins, with the learned potential OrbMol-v2, 4 runs (2 to 6 atoms): 10 to 19 s each on 4 vCPUs (AMD EPYC).", "ωB97X-D3(BJ) relaxations and vibrations, and single points in four functionals, in PySCF, 2 runs (6 atoms): 462 to 1,482 s each on 8 vCPUs (AMD EPYC).", "ωB97X-D3(BJ) relaxations and vibrations, and single points in four functionals, in PySCF, 2 runs (2 atoms): 8 to 10 s each on 4 vCPUs (AMD EPYC).", "search for a reaction's path, with the learned potential OrbMol-v2, 2 runs (8 atoms): 130 to 237 s each on 16 vCPUs (AMD EPYC).", "ωB97X-D3(BJ) saddle search and vibrations, and single points in four functionals, in PySCF (8 atoms): 1,953 s on 8 vCPUs (AMD EPYC).", "CCSD(T) in a triple-zeta basis, and MP2 in that and a quadruple-zeta one, in PySCF, 3 runs (6 to 8 atoms): 583 to 2,206 s each on 16 vCPUs (AMD EPYC, Intel Xeon).", "CCSD(T) in a triple-zeta basis, and MP2 in that and a quadruple-zeta one, in PySCF, 2 runs (2 atoms): 4 to 6 s each on 4 vCPUs (AMD EPYC)."]}